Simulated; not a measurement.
{"formula": "AgBe4SbO7", "space_group": "P6_3mc", "property": "effective masses", "method": {"name": "r²SCAN without spin–orbit coupling or phonons, as the bare bands' conductivity masses, averaged over each edge's carriers at 300 K", "program": "The DFT code and BoltzTraP2 26.3.1", "known_error": "We have no test on bands as narrow as its holes', whose masses depend strongly on the functional, and whose real carriers often hop as small polarons, while in our tests the electrons' masses of 12 semiconductors were 8% off HSE06's."}, "notes": ["A carrier's mass is the harmonic mean over directions.", "The distance to the next band is the least at one k-point, among the states within 0.1 eV of the edge.", "Spin–orbit coupling on its heavy atoms can change the masses markedly.", "The remaining notes are on the crystal's structure and ground state.", "r²SCAN puts Cu's and Ag's filled d levels too high, so such a compound's gap is typically 0.8 to 1.5 eV too narrow, and can close."], "caution": "Some of these results are doubtful; see the notes after them.", "structure": {"cell": {"a": 5.456, "c": 8.892}, "sites": [["Ag", "2b", "1/3", "2/3", 0], ["Be", "2a", 0, 0, 0.0639], ["Be", "6c", 0.1656, 0.8344, 0.3116], ["Sb", "2b", "1/3", "2/3", 0.6247], ["O", "2a", 0, 0, 0.2496], ["O", "6c", 0.1615, 0.8385, 0.4964], ["O", "6c", 0.4954, 0.5046, 0.2535]], "relaxed_in": "r²SCAN", "starting_structure": "a guess, made by putting other elements into another crystal's structure, and relaxing or resizing it with learned potentials"}, "values": {"electron_mass_mₑ": 0.39, "electron_masses_by_direction_mₑ": {"in the ab plane": 0.38, "along c": 0.43}, "electron_density_of_states_mass_mₑ": 0.39, "effective_density_of_conduction_states_at_300_K_per_cm3": 6e+18, "conduction_bottom_at": "Γ", "distance_to_the_next_conduction_band_eV": 0.67, "hole_mass_mₑ": 3.1, "hole_masses_by_direction_mₑ": {"in the ab plane": 2.5, "along c": 6.0}, "hole_density_of_states_mass_mₑ": 20, "effective_density_of_valence_states_at_300_K_per_cm3": 2.2e+21, "valence_top_at": "M", "distance_to_the_next_valence_band_eV": 0.0}, "ground_state": {"method": "r²SCAN", "program": "dft", "energy_above_hull_meV_per_atom": 0, "magnetic_order": "none"}, "notes_on_the_results": {"notes": ["Two bands meet at the valence top, to within 5 meV.", "HSE06 puts the valence top at L, so the holes' masses may differ from these."]}, "run_times": {"this_property": ["r²SCAN single point with band energies, 2 runs (26 atoms, 75 k-points): 10 s (bands at 1 k-point) and 21 s (bands at 30 k-points) on 4 vCPUs (Intel Xeon).", "r²SCAN single point with band energies, 5 runs (26 atoms, 75 k-points): from 15 s (bands at 40 k-points) to 54 s (bands at 320 k-points) on 16 vCPUs, summing to 2.1 min.", "BoltzTraP2, band interpolation and Boltzmann transport (26 atoms, 8 bands, 467 irreducible k-points): 30 s on 4 vCPUs (AMD EPYC).", "Together these used 38 vCPU-minutes."]}}